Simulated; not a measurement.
{"material": "Pmc2₁ ScAlN₂(100) [wurtzite (11-20)] on R-3m NiCl₂(0001)", "family": "junctions of semiconductors and insulators", "design": {"substrate": "NiCl2", "film": "ScAlN2", "fit": 1}, "method": "One abrupt interface between two stoichiometric slabs in vacuum, at 0 K, with the film strained to the substrate. Indices are on the axes of each space group's standard setting. Each crystal was relaxed beforehand in r²SCAN+rVV10 in VASP. The learned potential PET-MAD ranked its faces and endings, and with D3 chose the arrangement, and but for magnetic metals and some other magnets set the film's thinning and inner displacements and each slab's far face, which DFT holds as they are. r²SCAN+rVV10 in our DFT code (PAW, 480 eV, dipole correction) relaxed up to 6 Å on each side of the interface, and the same atoms of each slab alone, for up to three pairs of endings. The values are those of the pair with the highest work of separation less the cost of its two cuts, which is the potential's less what the bare slabs gain in DFT. Band edges are those of the unstrained bulk crystals in HSE06, plus any spin–orbit shift from r²SCAN in VASP, lined up by the atoms' potentials in each slab's middle, and followed to the interface along any field there.", "check_against_measurements": {"summary": "The valence offsets were compared with published measurements on 103 pairs, whatever face was measured, and the conduction offsets on 40, many of them derived from measured gaps. They were 0.91 and 0.93 eV off (root mean square). Half of the valence offsets were within 0.38 eV, but 19 missed by over 1 eV, and the worst by 3.9 eV. Sorted afterwards, those with a face that is said to be made neutral by a partly filled plane, or with a warning of a field, did no better than predicting no change, and those with a gap of over 6 eV were about 1.2 eV off. The work and the dipole are unchecked. About a fifth of the library was added after this comparison: most of its magnets, ordered alloys and semimetals, every crystal of over 24 atoms, and those with Pr, Nd or a noble gas.", "properties": {"valence offset": {"bar": "missed, with a mean error in a change of 0.92 eV, against a bar of 0.35 and 1.76 for predicting no change", "least_change_taken_as_resolved": "0.95 eV"}, "conduction offset": {"bar": "missed, with a mean error in a change of 0.70 eV, against a bar of 0.35 and 1.42 for predicting no change", "least_change_taken_as_resolved": "0.95 eV"}}}, "known_limit": "Our DFT code often warns that a k-mesh, which is shifted off Γ, lacks the crystal's symmetry. For 107 bulk crystals with that warning, the HSE06 gaps were within 0.1 eV of VASP's. Its effect on the slabs is untested.", "warnings": ["HSE06 can miss a magnet's gap by over 1 eV. It makes those of iron(III)'s and chromium(III)'s oxides too wide, and those of manganese(II)'s compounds too narrow.", "Under this face, ScAlN₂'s ordered cell has planes with unlike shares of Sc and Al, where a random alloy's are alike. So its bare levels and the values belong to this ordering and ending, and needn't be the alloy's.", "ScAlN₂ is a small ordered cell, which stands for a crystal whose mixed atoms are usually disordered. Its gap and band edges may differ from a random one's by a few tenths of an eV.", "Nothing tests how far the two crystals would react in time, or whether this interface could be grown. Other faces, endings or oxygen contents can give very different values."], "caution": "Some of these results are doubtful; see the notes after them.", "substrate": {"formula": "NiCl2", "space_group": "R-3m", "lattice_lengths_A": [3.446, 3.446, 17.095], "face": "(0001)", "cells_in_the_ending": 1, "outer_planes_before_relaxing": "Cl, Ni at 1.3 Å, Cl at 2.6 Å", "on_the_relaxed_bare_face": "each element's outermost atom lies at a depth of 0.0 Å for Cl and 1.3 Å for Ni", "hse06_gap_eV": 4.23, "r2scan_rvv10_gap_without_spin_orbit_coupling_eV": 2.34, "spin_orbit_coupling_included": false, "bare_ionisation_energy_eV": 8.13, "bare_electron_affinity_eV": 3.89}, "film": {"formula": "ScAlN2", "space_group": "Pmc2_1", "lattice_lengths_A": [3.322, 5.916, 4.934], "face": "(100)", "cells_in_the_ending": 1, "outer_planes_before_relaxing": "Sc₂N₂, Al₂N₂ at 1.7 Å", "on_the_relaxed_bare_face": "each element's outermost atom lies at a depth of 0.0 Å for Sc, 0.2 Å for N and 1.6 Å for Al", "note": "The lattice lengths are the unstrained crystal's, and the bare levels the strained film's.", "hse06_gap_eV": 4.21, "r2scan_rvv10_gap_without_spin_orbit_coupling_eV": 3.37, "spin_orbit_coupling_included": false, "bare_ionisation_energy_eV": 3.92, "bare_electron_affinity_eV": -0.29}, "fit": "2 cells of ScAlN₂(100) on 6 of NiCl₂(0001), with [010] along [01-10], in 61.7 Å² and 168 atoms; the film is strained by +4.8% and +0.9% in the plane and −2.1% along its normal", "values": {"valence_offset_eV": 2.54, "conduction_offset_eV": 2.51, "work_of_separation_J_per_m2": 0.54, "shortest_distance_across_A": 2.74, "interface_dipole_eV": -1.67, "alignment": "staggered (type II), with the lower conduction edge in NiCl₂ and the higher valence edge in ScAlN₂"}, "standard_errors": {}, "definitions": {"valence_offset_eV": "The film's valence edge less the substrate's.", "conduction_offset_eV": "The film's conduction edge less the substrate's.", "work_of_separation_J_per_m2": "The energy to part the interface into two relaxed slabs, with the film still strained.", "shortest_distance_across_A": "The shortest distance between an atom of the substrate and one of the film.", "interface_dipole_eV": "How far joining raises the film's levels against the substrate's, from where a common vacuum level puts them."}, "search": ["the learned potential PET-MAD, with D3's dispersion, relaxed 32 placings of 2 pairs of endings, and has a work of separation of 0.56 J/m² for this one", "NiCl₂ ends, before relaxing and in one cell of its face, in Cl, Ni at 1.3 Å, Cl at 2.6 Å", "ScAlN₂ ends, before relaxing and in one cell of its face, in Sc₂N₂, Al₂N₂ at 1.7 Å", "ScAlN₂'s indices are on its ordered cell's axes, and its (100) is the (11-20) face of its parent wurtzite", "the potential has no spin, and was given Mg in place of Ni", "in the search, magnetic NiCl₂ kept its bulk's structure throughout"], "other_endings": ["in the same DFT with ScAlN₂ ending in Al₂N₂, Sc₂N₂ at 1.7 Å, which ranks 0.30 J/m² behind: valence offset +1.51 eV, conduction offset +1.48 eV, dipole +0.18 eV and work of separation 0.25 J/m², with a bare ionisation energy of 6.80 eV for ScAlN₂ and N–Cl nearest across (its joined cell's furthest atom, of Al, moved 0.40 Å)"], "bonding": "shortest distance across 2.74 Å (Sc–Cl, the film's atom first); contacts within 1.17 times their covalent radii and 0.7 Å of both atoms' shortest: Sc–Cl 6.5 per nm² at 2.74–3.13 Å", "magnetism": ["bulk NiCl₂ is antiferromagnetic, with 1.6 µB on Ni, which came lowest from 4 collinear starts in VASP's r²SCAN before it was relaxed, by 2 meV for each magnetic atom; longer and non-collinear orders weren't tried, and the real crystal's may differ", "in our DFT code's spheres, which differ from VASP's, its magnetic atoms nearest the interface have 1.5 µB on Ni, against 1.6 µB on Ni at the bare face; inside the slab they have 1.6 µB on Ni", "NiCl₂'s cells are counted as magnetic ones, and its slab's moments needn't cancel", "with spins started as in the bulk, the joined cell has 0.0 µB, and its parts 0.0"], "moments_of_the_structures_atoms_bohr_magnetons": [-0.17, -1.59, -0.17, 0.17, 1.59, 0.17, -0.17, -1.59, -0.17, 0.16, 1.54, 0.12, -0.17, -1.59, -0.17, 0.17, 1.59, 0.17, -0.17, -1.59, -0.17, 0.16, 1.52, 0.15, -0.17, -1.59, -0.17, 0.17, 1.59, 0.17, -0.17, -1.59, -0.17, 0.15, 1.47, 0.12, -0.17, -1.59, -0.17, 0.17, 1.59, 0.17, -0.17, -1.59, -0.17, 0.15, 1.51, 0.11, -0.17, -1.59, -0.17, 0.17, 1.59, 0.17, -0.17, -1.59, -0.17, 0.16, 1.53, 0.16, -0.17, -1.59, -0.17, 0.17, 1.59, 0.17, -0.17, -1.59, -0.17, 0.15, 1.49, 0.14, -0.0, -0.0, 0.0, 0.0, 0.0, 0.0, 0.0, 0.0, 0.0, 0.0, 0.0, 0.0, 0.0, 0.0, 0.0, 0.0, 0.0, 0.0, 0.0, 0.0, -0.0, -0.0, 0.0, 0.0, 0.0, 0.0, 0.0, 0.0, 0.0, 0.0, 0.0, 0.0, 0.0, 0.0, 0.0, 0.0, -0.0, -0.0, 0.02, 0.02, -0.0, -0.0, 0.03, 0.02, -0.01, -0.01, 0.15, 0.17, 0.0, 0.0, 0.0, 0.0, 0.0, 0.0, 0.0, 0.0, 0.0, 0.0, 0.0, 0.0, 0.0, 0.0, 0.0, 0.0, 0.0, 0.0, 0.0, 0.0, -0.0, -0.0, 0.0, 0.0, 0.0, 0.0, 0.0, 0.0, 0.0, 0.0, 0.0, 0.0, 0.0, 0.0, 0.0, 0.0, -0.0, -0.0, 0.01, 0.01, -0.0, -0.0, 0.01, 0.02, -0.0, -0.0, 0.1, 0.09], "structure": {"cell_A": [[0.0, 5.969, 0.0], [-10.338, 0.0, 0.0], [0.0, 0.0, 53.76]], "symbols": "Cl Ni Cl Cl Ni Cl Cl Ni Cl Cl Ni Cl Cl Ni Cl Cl Ni Cl Cl Ni Cl Cl Ni Cl Cl Ni Cl Cl Ni Cl Cl Ni Cl Cl Ni Cl Cl Ni Cl Cl Ni Cl Cl Ni Cl Cl Ni Cl Cl Ni Cl Cl Ni Cl Cl Ni Cl Cl Ni Cl Cl Ni Cl Cl Ni Cl Cl Ni Cl Cl Ni Cl Al Al N N Sc Sc N N Al Al N N Sc Sc N N Al Al N N Sc Sc N N Al Al N N Sc Sc N N Al Al N N Sc Sc N N Al Al N N Sc Sc N N Al Al N N Sc Sc N N Al Al N N Sc Sc N N Al Al N N Sc Sc N N Al Al N N Sc Sc N N Al Al N N Sc Sc N N Al Al N N Sc Sc N N", "substrate_atoms": 72, "positions_from_the_learned_potential_A": [[-6.89, 1.99, 6.63], [-6.89, 0.0, 7.95], [-5.17, 0.99, 9.27], [-6.89, 0.0, 12.33], [-5.17, 0.99, 13.65], [-6.89, 1.99, 14.97], [-5.17, 0.99, 18.03], [-6.89, 1.99, 19.34], [-5.17, 2.98, 20.66], [-6.89, 1.99, 23.72], [-6.89, 0.0, 25.04], [-5.17, 0.99, 26.36], [-8.61, 4.97, 6.63], [-8.61, 2.98, 7.95], [-6.89, 3.98, 9.27], [-8.61, 2.98, 12.33], [-6.89, 3.98, 13.65], [-8.61, 4.97, 14.97], [-6.89, 3.98, 18.03], [-8.61, 4.97, 19.34], [-6.89, 5.97, 20.66], [-8.61, 4.97, 23.72], [-8.61, 2.98, 25.04], [-6.89, 3.98, 26.36], [-3.45, 1.99, 6.63], [-3.45, 0.0, 7.95], [-1.72, 0.99, 9.27], [-3.45, 0.0, 12.33], [-1.72, 0.99, 13.65], [-3.45, 1.99, 14.97], [-1.72, 0.99, 18.03], [-3.45, 1.99, 19.34], [-1.72, 2.98, 20.66], [-3.45, 1.99, 23.72], [-3.45, 0.0, 25.04], [-1.72, 0.99, 26.36], [-5.17, 4.97, 6.63], [-5.17, 2.98, 7.95], [-3.45, 3.98, 9.27], [-5.17, 2.98, 12.33], [-3.45, 3.98, 13.65], [-5.17, 4.97, 14.97], [-3.45, 3.98, 18.03], [-5.17, 4.97, 19.34], [-3.45, 5.97, 20.66], [-5.17, 4.97, 23.72], [-5.17, 2.98, 25.04], [-3.45, 3.98, 26.36], [-10.34, 1.99, 6.63], [-0.0, 0.0, 7.95], [-8.61, 0.99, 9.27], [-10.34, 0.0, 12.33], [-8.61, 0.99, 13.65], [-0.0, 1.99, 14.97], [-8.61, 0.99, 18.03], [-0.0, 1.99, 19.34], [-8.61, 2.98, 20.66], [-10.34, 1.99, 23.72], [0.0, 0.0, 25.04], [-8.61, 0.99, 26.36], [-1.72, 4.97, 6.63], [-1.72, 2.98, 7.95], [-0.0, 3.98, 9.27], [-1.72, 2.98, 12.33], [-0.0, 3.98, 13.65], [-1.72, 4.97, 14.97], [-10.34, 3.98, 18.03], [-1.72, 4.97, 19.34], [-0.0, 5.97, 20.66], [-1.72, 4.97, 23.72], [-1.72, 2.98, 25.04], [-0.0, 3.98, 26.36], [-6.48, 3.24, 46.84], [-3.9, 1.79, 46.84], [-8.24, 3.35, 47.13], [-5.66, 1.67, 47.13], [-8.9, 4.49, 45.6], [-6.32, 0.54, 45.6], [-5.89, 4.4, 45.51], [-8.47, 0.63, 45.51], [-6.39, 3.45, 43.88], [-3.81, 1.58, 43.88], [-8.3, 3.35, 43.93], [-5.71, 1.68, 43.93], [-8.92, 4.45, 42.29], [-6.33, 0.58, 42.29], [-5.92, 4.42, 42.29], [-8.5, 0.61, 42.29], [-6.39, 3.47, 40.66], [-3.81, 1.57, 40.66], [-8.29, 3.33, 40.66], [-5.71, 1.7, 40.66], [-8.92, 4.45, 39.04], [-6.33, 0.58, 39.04], [-5.92, 4.42, 39.04], [-8.5, 0.61, 39.04], [-6.39, 3.47, 37.41], [-3.81, 1.57, 37.41], [-8.29, 3.33, 37.41], [-5.71, 1.7, 37.41], [-8.92, 4.45, 35.78], [-6.33, 0.58, 35.78], [-5.92, 4.42, 35.78], [-8.5, 0.61, 35.78], [-6.39, 3.47, 34.16], [-3.81, 1.57, 34.16], [-8.29, 3.33, 34.16], [-5.71, 1.7, 34.16], [-8.88, 4.45, 32.5], [-6.34, 0.57, 32.52], [-5.91, 4.42, 32.58], [-8.5, 0.61, 32.58], [-6.34, 3.48, 30.91], [-3.76, 1.54, 30.96], [-8.25, 3.32, 30.83], [-5.65, 1.7, 30.89], [-8.93, 4.52, 29.26], [-6.2, 0.49, 29.29], [-5.69, 4.54, 29.51], [-8.25, 0.41, 29.53], [-1.31, 3.24, 46.84], [-9.07, 1.79, 46.84], [-3.07, 3.35, 47.13], [-0.49, 1.67, 47.13], [-3.74, 4.49, 45.6], [-1.15, 0.54, 45.6], [-0.72, 4.4, 45.51], [-3.3, 0.63, 45.51], [-1.23, 3.45, 43.88], [-8.98, 1.58, 43.88], [-3.13, 3.35, 43.93], [-0.54, 1.68, 43.93], [-3.75, 4.45, 42.29], [-1.16, 0.58, 42.29], [-0.75, 4.42, 42.29], [-3.34, 0.61, 42.29], [-1.22, 3.47, 40.66], [-8.98, 1.57, 40.66], [-3.13, 3.33, 40.66], [-0.54, 1.7, 40.66], [-3.75, 4.45, 39.04], [-1.16, 0.58, 39.04], [-0.75, 4.42, 39.04], [-3.34, 0.61, 39.04], [-1.22, 3.47, 37.41], [-8.98, 1.57, 37.41], [-3.13, 3.33, 37.41], [-0.54, 1.7, 37.41], [-3.75, 4.45, 35.78], [-1.16, 0.58, 35.78], [-0.75, 4.42, 35.78], [-3.34, 0.61, 35.78], [-1.22, 3.47, 34.16], [-8.98, 1.57, 34.16], [-3.13, 3.33, 34.16], [-0.54, 1.7, 34.16], [-3.74, 4.46, 32.51], [-1.11, 0.57, 32.5], [-0.7, 4.42, 32.59], [-3.28, 0.6, 32.59], [-1.16, 3.5, 30.93], [-8.91, 1.53, 30.89], [-3.06, 3.31, 30.89], [-0.48, 1.71, 30.83], [-3.68, 4.46, 29.28], [-1.24, 0.57, 29.27], [-0.63, 4.64, 29.52], [-3.25, 0.45, 29.51]], "relaxed_positions_A": [[-6.89, 1.99, 6.63], [-6.89, 0.0, 7.95], [-5.17, 0.99, 9.27], [-6.89, 0.0, 12.33], [-5.17, 0.99, 13.65], [-6.89, 1.99, 14.97], [-5.17, 0.99, 18.03], [-6.89, 1.99, 19.34], [-5.17, 2.98, 20.66], [-6.85, 1.98, 23.74], [-6.91, 0.0, 25.05], [-5.25, 1.0, 26.54], [-8.61, 4.97, 6.63], [-8.61, 2.98, 7.95], [-6.89, 3.98, 9.27], [-8.61, 2.98, 12.33], [-6.89, 3.98, 13.65], [-8.61, 4.97, 14.97], [-6.89, 3.98, 18.03], [-8.61, 4.97, 19.34], [-6.89, 5.97, 20.66], [-8.6, 4.98, 23.69], [-8.61, 2.99, 24.97], [-6.96, 3.99, 26.43], [-3.45, 1.99, 6.63], [-3.45, 0.0, 7.95], [-1.72, 0.99, 9.27], [-3.45, 0.0, 12.33], [-1.72, 0.99, 13.65], [-3.45, 1.99, 14.97], [-1.72, 0.99, 18.03], [-3.45, 1.99, 19.34], [-1.72, 2.98, 20.66], [-3.46, 1.98, 23.89], [-3.45, -0.01, 25.16], [-1.64, 1.0, 26.48], [-5.17, 4.97, 6.63], [-5.17, 2.98, 7.95], [-3.45, 3.98, 9.27], [-5.17, 2.98, 12.33], [-3.45, 3.98, 13.65], [-5.17, 4.97, 14.97], [-3.45, 3.98, 18.03], [-5.17, 4.97, 19.34], [-3.45, 5.97, 20.66], [-5.16, 4.96, 23.83], [-5.21, 2.98, 25.14], [-3.44, 3.98, 26.54], [-10.34, 1.99, 6.63], [0.0, 0.0, 7.95], [-8.61, 0.99, 9.27], [-10.34, 0.0, 12.33], [-8.61, 0.99, 13.65], [0.0, 1.99, 14.97], [-8.61, 0.99, 18.03], [0.0, 1.99, 19.34], [-8.61, 2.98, 20.66], [-10.35, 1.99, 23.71], [0.03, 0.01, 25.01], [-8.63, 1.02, 26.34], [-1.72, 4.97, 6.63], [-1.72, 2.98, 7.95], [0.0, 3.98, 9.27], [-1.72, 2.98, 12.33], [0.0, 3.98, 13.65], [-1.72, 4.97, 14.97], [-10.34, 3.98, 18.03], [-1.72, 4.97, 19.34], [0.0, 5.97, 20.66], [-1.74, 4.96, 23.81], [-1.68, 2.98, 25.1], [0.08, 3.99, 26.39], [-6.49, 3.23, 46.79], [-3.91, 1.79, 46.78], [-8.25, 3.35, 47.08], [-5.67, 1.67, 47.08], [-8.92, 4.49, 45.55], [-6.33, 0.53, 45.55], [-5.9, 4.4, 45.46], [-8.49, 0.62, 45.46], [-6.41, 3.45, 43.83], [-3.82, 1.57, 43.83], [-8.31, 3.34, 43.88], [-5.72, 1.67, 43.88], [-8.93, 4.45, 42.24], [-6.34, 0.57, 42.24], [-5.93, 4.41, 42.24], [-8.52, 0.61, 42.24], [-6.41, 3.46, 40.61], [-3.82, 1.56, 40.61], [-8.31, 3.33, 40.61], [-5.72, 1.69, 40.61], [-8.93, 4.45, 38.99], [-6.34, 0.57, 38.99], [-5.93, 4.41, 38.99], [-8.52, 0.61, 38.99], [-6.41, 3.46, 37.36], [-3.82, 1.56, 37.36], [-8.31, 3.33, 37.36], [-5.72, 1.69, 37.36], [-8.93, 4.45, 35.73], [-6.34, 0.57, 35.73], [-5.93, 4.41, 35.73], [-8.52, 0.61, 35.73], [-6.41, 3.46, 34.11], [-3.82, 1.56, 34.11], [-8.31, 3.33, 34.11], [-5.72, 1.69, 34.11], [-8.88, 4.45, 32.45], [-6.32, 0.57, 32.46], [-5.91, 4.42, 32.53], [-8.49, 0.6, 32.52], [-6.35, 3.48, 30.88], [-3.76, 1.54, 30.92], [-8.25, 3.32, 30.76], [-5.66, 1.7, 30.82], [-8.94, 4.48, 29.18], [-6.21, 0.53, 29.21], [-5.69, 4.58, 29.5], [-8.27, 0.4, 29.5], [-1.33, 3.23, 46.79], [-9.08, 1.79, 46.78], [-3.08, 3.35, 47.08], [-0.5, 1.67, 47.08], [-3.75, 4.49, 45.55], [-1.16, 0.53, 45.55], [-0.73, 4.4, 45.46], [-3.32, 0.62, 45.46], [-1.24, 3.45, 43.83], [-8.99, 1.57, 43.83], [-3.14, 3.34, 43.88], [-0.56, 1.67, 43.88], [-3.76, 4.45, 42.24], [-1.17, 0.57, 42.24], [-0.76, 4.41, 42.24], [-3.35, 0.61, 42.24], [-1.24, 3.46, 40.61], [-8.99, 1.56, 40.61], [-3.14, 3.33, 40.61], [-0.55, 1.69, 40.61], [-3.76, 4.45, 38.99], [-1.17, 0.57, 38.99], [-0.76, 4.41, 38.99], [-3.35, 0.61, 38.99], [-1.24, 3.46, 37.36], [-8.99, 1.56, 37.36], [-3.14, 3.33, 37.36], [-0.55, 1.69, 37.36], [-3.76, 4.45, 35.73], [-1.17, 0.57, 35.73], [-0.76, 4.41, 35.73], [-3.35, 0.61, 35.73], [-1.24, 3.46, 34.11], [-8.99, 1.56, 34.11], [-3.14, 3.33, 34.11], [-0.55, 1.69, 34.11], [-3.73, 4.45, 32.46], [-1.12, 0.57, 32.45], [-0.71, 4.42, 32.54], [-3.3, 0.6, 32.54], [-1.17, 3.5, 30.9], [-8.92, 1.53, 30.87], [-3.07, 3.31, 30.83], [-0.49, 1.71, 30.78], [-3.67, 4.45, 29.22], [-1.21, 0.58, 29.2], [-0.62, 4.64, 29.5], [-3.22, 0.43, 29.49]], "largest_force_eV_per_A": 0.065}, "notes_on_the_results": {"warnings": ["The slab of ScAlN₂ carries a field, by which its levels are put 0.19 eV higher at the interface than in its middle. The values are less sure for that.", "Alone, the slab of ScAlN₂ has states deep in its gap, as a face that isn't fully reconstructed does. Its bare levels, the dipole and the work may therefore be far from a real surface's, and so may the line-up where the crystals hardly bond.", "The joined cell has next to no gap in r²SCAN, so the offsets depend on how the states there are filled."]}, "run_times": ["structure search with the learned potential PET-MAD and D3 (168 atoms): 246 s on 16 vCPUs (AMD EPYC).", "r²SCAN+rVV10 potentials and edges of a bulk crystal in our DFT code, 2 runs (6 to 8 atoms): 4 to 8 s each on 16 vCPUs (AMD EPYC).", "HSE06 band edges of a bulk crystal in our DFT code, 2 runs (6 to 8 atoms): 5 to 24 s each on 16 vCPUs (AMD EPYC, Intel Xeon).", "r²SCAN+rVV10 relaxation of a slab in our DFT code, 5 runs (72 to 168 atoms): 24 to 3,154 s each on 16 vCPUs (AMD EPYC, Intel Xeon).", "r²SCAN+rVV10 single point of a slab in our DFT code, 5 runs (72 to 168 atoms): 31 to 772 s each on 16 vCPUs (AMD EPYC, Intel Xeon)."]}